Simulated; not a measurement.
{"model": "It's a periodic stack at 0 K, which starts as one domain with abrupt, coherent interfaces, though the search may move their outermost anions. One slab of the electrode joins the film's top to the next image's bottom, which shorts the capacitor. The cell's area is 79.2 Å², each plane has 6 of the film's cations, and the electrodes are strained onto it. The alloy is one ordered arrangement, with the same composition in every layer, so its gap can differ from a random alloy's. Unless a change is named, the film starts stoichiometric, with each face ending in half of a plane of O, one for each outermost cation. Polarisation is counted from the cubic fluorite's, with every O kept between its two planes of cations.", "method": "Plane-wave PAW DFT in VASP 6.6.1 at 520 eV, with 2 irreducible k-points, Gaussian smearing of 0.15 eV and no spin. For each face the learned potential PET-MAD proposed structures, from a basin-hopping search of the registry and the outermost atoms' places, at one orientation of the electrode. Where it found several low ones, they were ranked by three DFT steps each, in a film of 6 cation planes whose middle was held as in the bulk. The whole stack's atoms and its third cell vector were then relaxed in r²SCAN+rVV10, with PET-MAD proposing the steps. Every other method is a single point on that structure. In that relaxed stack PET-MAD tried 24 places for the atom. After three DFT steps its best starts had 0.00 eV and 1.02 eV over the one that was relaxed in r²SCAN+rVV10, as a neutral cell. The defect repeats every 79 Å² (1.3×10¹⁴ cm⁻²), with its nearest image 5.2 Å away. A defect can trade electrons with the electrodes, and a charged one is then a sheet of charge, which can cost more than a dilute one would. The H comes from H₂ at 0 K, with no zero-point energy or correction of the molecule's binding. Where atoms took each other's sites, the defect is given where it ended. The bands' shifts are those of the electrostatic potential at the cations. A barrier is the distance from the Fermi level to the film's band edge, extrapolated to its outermost cations along the straight line of the electrostatic potential at its middle's atoms, whose slope is the field. In a polar (001) fluorite that line is fitted with a tail from each face, which falls to 31% a plane, so its field is the one that the middle would have without the faces' distortions. r²SCAN+rVV10's edges are those of a crystal that repeats the film's middle, on a Γ-centred mesh and without spin–orbit coupling. A layer's offset is null where it lacks a fifth or more of the bulk's anions.", "known_errors": "These energies have no measured values to be checked against. Faces of nearly the same energy can have very different barriers, and the search can miss a lower one. Between HfO₂, Hf₀.₅Zr₀.₅O₂ and ZrO₂ on one electrode, beyond the usual shift between those films, 30% of the barriers differed by over 0.25 eV (14% of their mean), and the worst by 2.5 eV, which can reverse the change on switching. So such a difference may come from the face that was found, and not from the film or electrode.", "numerical_checks": "The relaxation took 4 DFT points, and left a largest force of 0.028 eV/Å. A single point with spin ended with no moment over 0.05 µB.", "the_film's_bulk": {"lattice": "stress-free", "atoms_in_its_cell": 12, "that_cell's_r²SCAN+rVV10_edges_A": [5.245, 5.035, 5.057], "angles_deg": [90.0, 90.0, 90.0], "gaps_eV": {"r²SCAN+rVV10": 4.59, "PBEsol": 4.03, "LDA": 3.97, "RPBE": 4.14, "TASK": 5.33, "HSE06": 5.75}, "the_polar_phase's_r²SCAN+rVV10_polarisation_across_the_film_uC_per_cm2": 54.7, "its_PBEsol_optical_permittivity": 5.22}, "the_electrodes": {"crystal": "bcc Mo", "face": "Mo(110)", "r²SCAN+rVV10_bulk_a_b_c_A": [3.14, 3.14, 3.14], "principal_strains_to_fit_the_film_percent": [2.6, 0.7], "atomic_planes": 5, "atoms_in_its_first_plane": {"Mo": 11}}, "without_the_defect": {"outcome": "It stays polar, with 98% of the bulk's polarisation across its middle.", "r²SCAN+rVV10_barriers_at_the_bottom_and_top_eV": {"for_electrons": [1.57, 1.49], "for_holes": [3.03, 3.11]}, "r²SCAN+rVV10_upward_field_MV_per_cm": -0.4}, "r²SCAN+rVV10_surroundings": {"the_moved_or_added_atom": {"height_above_the_bottom_cation_plane_A": 14.95, "its_nearest_atoms_A": "Hf 2.03; Zr 2.13; O 2.32; Zr 2.37; O 2.41; O 2.44; O 2.45; O 2.50", "Bader_charge_e": -0.59}, "electrons_that_the_electrode's_own_atoms_gain_at_the_bottom_and_top_by_Bader": [-0.07, -0.18], "cation_planes_from_the_bottom": {"height_A": [0.0, 2.5, 5.04, 7.56, 10.09, 12.61, 15.11, 17.63], "cations'_offset_above_their_layer's_anions_A": [null, 0.29, 0.3, 0.3, 0.31, 0.31, 0.25, null], "that_offset_in_the_bulk_A": [0.29, 0.29, 0.29, 0.29, 0.29, 0.29, 0.29, 0.29], "states_at_the_Fermi_level_per_eV_and_cation": [0.095, 0.0052, 0.00027, 2.3e-05, 4.4e-05, 0.00061, 0.0075, 0.16], "cations'_mean_Bader_charge_e": [2.45, 2.67, 2.67, 2.67, 2.67, 2.67, 2.65, 2.31], "that_offset_without_the_defect_A": [null, 0.27, 0.28, 0.28, 0.29, 0.29, 0.28, null], "the_defect's_shift_of_the_bands_against_the_Fermi_level_eV": [0.05, 0.12, 0.19, 0.25, 0.3, 0.32, 0.26, 0.12]}}, "r²SCAN+rVV10_structure": {"formula": "O96Hf24Zr24Mo55H1", "cell_A": [[5.245, 0.0, 0.0], [0.005, 15.105, 0.0], [1.47, 2.541, 31.692]], "only_these_atoms_are_printed": "those within 4.5 Å of the defect", "atoms_x_y_z_A": "O 3.34 10.96 10.77; O 4.02 8.62 11.40; O 1.39 9.06 11.42; Hf 0.20 12.68 12.51; Hf 0.18 7.67 12.64; Zr 2.84 9.99 12.71; O 2.03 11.82 13.09; O 4.71 10.94 13.26; O 1.28 14.06 13.82; O 3.96 13.63 13.82; O 3.92 8.56 13.93; O 1.24 9.02 13.99; H 3.14 10.71 14.95; Zr 2.48 12.73 14.96; Zr 2.40 7.56 15.16; Hf 5.01 9.94 15.21; O 0.96 11.57 15.68; O 1.31 13.99 16.29; O 3.87 8.49 16.44; O 3.95 13.55 16.44; O 1.30 8.95 16.60; O 4.29 10.93 17.06; Hf 0.25 12.53 17.42; Zr 2.81 9.78 17.79; O 1.67 11.33 18.48"}, "run_times": ["r²SCAN+rVV10 relaxation of the film's bulk crystal in VASP (12 atoms): 974 s on 32 vCPUs (AMD EPYC).", "r²SCAN+rVV10, PBEsol, LDA, RPBE, TASK band edges of the film's bulk crystal in VASP (12 atoms): 110 s on 32 vCPUs (AMD EPYC).", "HSE06 band edges of the film's bulk crystal in VASP (12 atoms): 2,856 s on 32 vCPUs (AMD EPYC).", "r²SCAN+rVV10 Berry phases and PBEsol optical permittivity of the film's bulk crystal in VASP (12 atoms): 1,084 s on 32 vCPUs (AMD EPYC).", "r²SCAN+rVV10 relaxation of an electrode's bulk crystal in VASP (2 atoms): 164 s on 16 vCPUs (AMD EPYC).", "r²SCAN+rVV10 relaxation and single points of a molecule in VASP (2 atoms): 117 s on 16 vCPUs (AMD EPYC).", "search for an interface's structure with the learned potential PET-MAD, 2 runs (127 atoms): 973 to 1,125 s each on 32 vCPUs (AMD EPYC).", "first relaxation of a capacitor with the learned potential PET-MAD, 8 runs (163 to 199 atoms): 22 to 30 s each on 8 vCPUs (AMD EPYC).", "r²SCAN+rVV10 relaxation of a capacitor in VASP, with steps from PET-MAD, 11 runs (163 to 200 atoms): 1,521 to 5,478 s each on 32 vCPUs (AMD EPYC, Intel Xeon).", "search for a defect's site with the learned potential PET-MAD (199 atoms): 158 s on 32 vCPUs (AMD EPYC).", "r²SCAN+rVV10 single point of a capacitor in VASP, with Bader charges by critic2, 2 runs (199 to 200 atoms): 1,825 to 2,092 s each on 32 vCPUs (AMD EPYC, Intel Xeon).", "PBEsol, LDA, RPBE single points of a capacitor in VASP, 2 runs (199 to 200 atoms): 1,646 to 2,089 s each on 32 vCPUs (AMD EPYC, Intel Xeon).", "PBEsol single point of a capacitor in VASP, 2 runs (199 to 200 atoms): 1,332 to 1,451 s each on 32 vCPUs (AMD EPYC).", "r²SCAN+rVV10 single point of a capacitor with spin in VASP, 2 runs (199 to 200 atoms): 3,741 to 4,545 s each on 32 vCPUs (AMD EPYC).", "TASK single point of a capacitor in VASP (199 atoms): 3,344 s on 32 vCPUs (AMD EPYC).", "r²SCAN+rVV10 band edges and Berry phase of a crystal that repeats the film's middle in VASP (12 atoms): 83 s on 32 vCPUs (AMD EPYC)."]}